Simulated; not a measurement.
{"material": "Fm-3m Pb(100) on R-3c IrF₃(10-11)", "family": "metals on semiconductors and insulators", "design": {"substrate": "IrF3", "film": "Pb", "fit": 1}, "method": "One abrupt interface between two stoichiometric slabs in vacuum, at 0 K, with the film strained to the substrate. Indices are on the axes of each space group's standard setting. Each crystal was relaxed beforehand in r²SCAN+rVV10 in VASP. The learned potential PET-MAD ranked its faces and endings, and with D3 chose the arrangement, and but for magnetic metals and some other magnets set the film's thinning and inner displacements and each slab's far face, which DFT holds as they are. r²SCAN+rVV10 in our DFT code (PAW, 480 eV, dipole correction) relaxed up to 6 Å on each side of the interface, and the same atoms of each slab alone, for up to three pairs of endings. The values are those of the pair with the highest work of separation less the cost of its two cuts, which is the potential's less what the bare slabs gain in DFT. Band edges are those of the unstrained bulk crystals in HSE06, plus any spin–orbit shift from r²SCAN in VASP, lined up by the atoms' potentials in each slab's middle, and followed to the interface along any field there.", "check_against_measurements": {"summary": "The barriers were compared with published measurements on 249 pairs, whatever face was measured and with a pair's two barriers related by its measured gap, and were 0.45 eV off for electrons and 0.53 for holes (root mean square), with the largest misses on wide gaps. Their differences between two substrates under one metal beat predicting none, though for electrons only narrowly without the gaps of over 5 eV, but those between two metals on one substrate didn't: they were 0.44 eV off against 0.38, though 70% of those measured at 0.2 eV or more had the right sign. The works were compared with those of 62 pairs, mostly from liquid drops on ceramics or glass and then raised by 28% (the median by which the solid metals' calculated surface energies exceed their liquids' measured surface tensions), and were 0.76 J/m² too high on average, most of all on nitrides, SiC and diamond, and their differences were worse than predicting none (1.04 against 0.54 J/m²). The dipole is unchecked. Where two metals' barriers were calculated to differ by 0.65 eV or more, the measured difference was typically a third of that, so a ranking of metals is the calculation's, and may not hold in real contacts. The 25 electron barriers that were calculated at 0.6 eV or less, with 1.5 eV or more for holes, were 0.5 eV too low on average. About a fifth of the library was added after this comparison: most of its magnets, ordered alloys and semimetals, every crystal of over 24 atoms, and those with Pr, Nd or a noble gas. Eleven electron barriers with those metals, seven of them Cr's, were then 0.77 eV off, or 0.43 without Cr on BN, which was 2.2 eV too low. Three more were stopped unfinished.", "properties": {"electron barrier": {"bar": "missed, with an error in a change of substrate of 0.63 eV, against a bar of 0.40 and 1.31 for predicting no change", "least_change_taken_as_resolved": "0.65 eV"}, "hole barrier": {"bar": "missed, with an error in a change of substrate of 0.80 eV, against a bar of 0.40 and 1.71 for predicting no change", "least_change_taken_as_resolved": "0.8 eV"}}, "failed": {"a barrier's change between two metals on one substrate": "an error of 0.44 eV, against a bar of 0.40 and 0.38 for predicting no change", "work of separation": "an error in a change of 1.04 J/m², against a bar of 0.45 and 0.54 for predicting no change"}}, "known_limit": "Against measurements of liquid metals on crystals with a gap, this method's works of separation did worse than predicting no change. They are those of ideal, clean faces, and can be many times the measured ones, above all on diamond, SiC and nitrides. Our DFT code often warns that a k-mesh, which is shifted off Γ, lacks the crystal's symmetry. For 107 bulk crystals with that warning, the HSE06 gaps were within 0.1 eV of VASP's. Its effect on the slabs is untested.", "warnings": ["Nothing tests how far the two crystals would react in time, or whether this interface could be grown. Other faces, endings or oxygen contents can give very different values."], "caution": "Some of these results are doubtful; see the notes after them.", "substrate": {"formula": "IrF3", "space_group": "R-3c", "lattice_lengths_A": [4.888, 4.888, 13.604], "face": "(10-11)", "cells_in_the_ending": 2, "outer_planes_before_relaxing": "IrF₂, F₂ at 1.0 Å, Ir₂F₂ at 1.9 Å, F₂ at 2.3 Å", "on_the_relaxed_bare_face": "each element's outermost atom lies at a depth of 0.0 Å for F and 1.3 Å for Ir", "hse06_gap_eV": 3.23, "r2scan_rvv10_gap_without_spin_orbit_coupling_eV": 1.74, "spin_orbit_coupling_included": true, "bare_ionisation_energy_eV": 8.48, "bare_electron_affinity_eV": 5.25}, "film": {"formula": "Pb", "space_group": "Fm-3m", "lattice_lengths_A": [4.963, 4.963, 4.963], "face": "(100)", "cells_in_the_ending": 1, "outer_planes_before_relaxing": "Pb, Pb at 2.5 Å", "note": "The lattice lengths are the unstrained crystal's, and the bare levels the strained film's.", "bare_work_function_eV": 3.76}, "fit": "4 cells of Pb(100) on 2 of IrF₃(10-11), with [001] along [1-210], in 46.4 Å² and 92 atoms; the film is strained by −1.5% and −4.3% in the plane and +5.2% along its normal", "values": {"electron_barrier_eV": 2.02, "hole_barrier_eV": 1.21, "work_of_separation_J_per_m2": 2.07, "shortest_distance_across_A": 2.21, "interface_dipole_eV": -3.52}, "standard_errors": {}, "definitions": {"electron_barrier_eV": "The substrate's conduction edge less the Fermi level.", "hole_barrier_eV": "The Fermi level less the substrate's valence edge.", "work_of_separation_J_per_m2": "The energy to part the interface into two relaxed slabs, with the film still strained.", "shortest_distance_across_A": "The shortest distance between an atom of the substrate and one of the film.", "interface_dipole_eV": "How far joining raises the film's levels against the substrate's, from where a common vacuum level puts them."}, "search": ["the learned potential PET-MAD, with D3's dispersion, relaxed 32 placings, and has a work of separation of 2.02 J/m² for this one", "IrF₃(10-11) is made neutral by a partly filled outer plane, and ends, before relaxing and in 2 cells of its face, in IrF₂, F₂ at 1.0 Å, Ir₂F₂ at 1.9 Å, F₂ at 2.3 Å"], "other_endings": [], "bonding": "shortest distance across 2.21 Å (Pb–F, the film's atom first); contacts within 1.17 times their covalent radii and 0.7 Å of both atoms' shortest: Pb–F 4.3 per nm² at 2.21–2.30 Å, Pb–Ir 8.6 per nm² at 2.68–2.79 Å", "structure": {"cell_A": [[4.888, 0.0, 0.0], [0.0, 9.498, 0.0], [0.0, 0.0, 44.8]], "symbols": "Ir F F F F F F Ir Ir F F F F F F Ir Ir F F F F F F Ir Ir F F F F F F Ir Ir F F F F F F Ir Ir F F F F F F Ir Ir F F F F F F Ir Ir F F F F F F Ir Ir F F F F F F Ir Pb Pb Pb Pb Pb Pb Pb Pb Pb Pb Pb Pb Pb Pb Pb Pb Pb Pb Pb Pb", "substrate_atoms": 72, "positions_from_the_learned_potential_A": [[0.39, 2.33, 8.27], [1.5, 0.59, 8.02], [3.88, 5.1, 7.89], [1.58, 3.02, 7.02], [3.3, 7.98, 8.49], [4.07, 1.02, 9.22], [1.37, 5.31, 8.89], [4.78, 4.27, 9.28], [2.49, 9.3, 9.56], [3.02, 3.44, 9.83], [0.91, 8.11, 9.87], [1.55, 1.19, 10.71], [4.14, 5.95, 10.55], [0.72, 3.77, 11.09], [3.31, 8.57, 11.23], [2.38, 2.75, 11.59], [0.04, 7.45, 11.57], [4.06, 1.67, 11.92], [1.69, 6.35, 11.88], [3.28, 4.25, 12.57], [0.88, 8.96, 12.62], [1.65, 2.07, 13.31], [4.1, 6.82, 13.31], [2.44, 5.72, 13.61], [4.89, 0.98, 13.61], [0.79, 4.63, 13.91], [3.23, 9.38, 13.91], [4.02, 2.48, 14.62], [1.58, 7.23, 14.62], [3.23, 5.07, 15.34], [0.79, 0.33, 15.34], [4.89, 3.98, 15.63], [2.44, 8.73, 15.63], [1.65, 2.88, 15.93], [4.1, 7.63, 15.93], [0.87, 5.48, 16.64], [3.31, 0.73, 16.64], [4.1, 3.33, 17.36], [1.65, 8.08, 17.36], [4.89, 6.98, 17.65], [2.44, 2.23, 17.65], [3.23, 5.89, 17.95], [0.79, 1.14, 17.95], [1.58, 3.74, 18.66], [4.02, 8.48, 18.66], [0.79, 6.33, 19.38], [3.23, 1.58, 19.38], [2.44, 5.24, 19.67], [4.89, 0.49, 19.67], [4.1, 4.14, 19.97], [1.65, 8.89, 19.97], [3.34, 6.71, 20.69], [0.83, 2.01, 20.69], [1.66, 4.57, 21.4], [4.08, 9.35, 21.4], [2.46, 8.22, 21.68], [4.87, 3.51, 21.72], [0.88, 7.02, 22.0], [3.2, 2.43, 22.02], [4.06, 5.0, 22.82], [1.57, 0.23, 22.64], [3.3, 7.61, 23.4], [0.76, 2.83, 23.45], [0.07, 6.54, 23.78], [2.42, 1.7, 23.71], [1.62, 5.44, 24.35], [4.06, 0.62, 24.09], [0.94, 8.02, 24.8], [3.19, 3.12, 24.86], [4.13, 6.32, 25.58], [1.7, 0.92, 25.44], [1.98, 4.34, 26.23], [4.43, 9.25, 37.78], [1.99, 9.25, 35.28], [4.43, 9.25, 32.57], [1.98, 9.17, 30.07], [4.52, 9.38, 26.15], [4.43, 4.5, 37.78], [1.99, 4.5, 35.28], [4.43, 4.5, 32.57], [1.99, 4.62, 30.07], [4.47, 4.49, 27.38], [1.99, 2.13, 37.78], [4.43, 2.13, 35.28], [1.99, 2.13, 32.57], [4.46, 2.13, 30.04], [2.03, 2.14, 27.77], [1.99, 6.88, 37.78], [4.43, 6.88, 35.28], [1.99, 6.88, 32.57], [4.42, 6.92, 29.75], [1.99, 6.88, 27.15]], "relaxed_positions_A": [[0.39, 2.33, 8.27], [1.5, 0.59, 8.02], [3.88, 5.1, 7.89], [1.58, 3.02, 7.02], [3.3, 7.98, 8.49], [4.07, 1.02, 9.22], [1.37, 5.31, 8.89], [4.78, 4.27, 9.28], [2.49, 9.3, 9.56], [3.02, 3.44, 9.83], [0.91, 8.11, 9.87], [1.55, 1.19, 10.71], [4.14, 5.95, 10.55], [0.72, 3.77, 11.09], [3.31, 8.57, 11.23], [2.38, 2.75, 11.59], [0.04, 7.45, 11.57], [4.06, 1.67, 11.92], [1.69, 6.35, 11.88], [3.28, 4.25, 12.57], [0.88, 8.96, 12.62], [1.65, 2.07, 13.31], [4.1, 6.82, 13.31], [2.44, 5.72, 13.61], [4.89, 0.98, 13.61], [0.79, 4.63, 13.91], [3.23, 9.38, 13.91], [4.02, 2.48, 14.62], [1.58, 7.23, 14.62], [3.23, 5.07, 15.34], [0.79, 0.33, 15.34], [4.89, 3.98, 15.63], [2.44, 8.73, 15.63], [1.65, 2.88, 15.93], [4.1, 7.63, 15.93], [0.87, 5.48, 16.64], [3.31, 0.73, 16.64], [4.1, 3.33, 17.36], [1.65, 8.08, 17.36], [4.89, 6.98, 17.65], [2.44, 2.23, 17.65], [3.23, 5.89, 17.95], [0.79, 1.14, 17.95], [1.58, 3.74, 18.66], [4.02, 8.48, 18.66], [0.79, 6.33, 19.38], [3.23, 1.58, 19.38], [2.44, 5.24, 19.67], [4.89, 0.49, 19.67], [4.1, 4.14, 19.97], [1.65, 8.89, 19.97], [3.33, 6.72, 20.69], [0.84, 2.01, 20.68], [1.66, 4.58, 21.41], [4.09, 9.35, 21.4], [2.46, 8.22, 21.68], [4.87, 3.51, 21.71], [0.86, 7.05, 21.98], [3.19, 2.44, 22.0], [4.05, 5.01, 22.78], [1.57, 0.24, 22.64], [3.3, 7.61, 23.4], [0.77, 2.84, 23.45], [0.07, 6.52, 23.76], [2.43, 1.72, 23.7], [1.63, 5.41, 24.31], [4.06, 0.65, 24.06], [0.91, 8.01, 24.8], [3.2, 3.16, 24.83], [4.12, 6.2, 25.52], [1.72, 0.93, 25.43], [1.93, 4.33, 26.18], [4.5, 9.29, 37.8], [2.05, 9.29, 35.3], [4.5, 9.29, 32.59], [2.02, 9.13, 30.01], [4.52, 9.42, 26.1], [4.5, 4.54, 37.8], [2.05, 4.54, 35.3], [4.5, 4.54, 32.59], [1.99, 4.74, 30.02], [4.43, 4.49, 27.4], [2.06, 2.16, 37.8], [4.5, 2.16, 35.3], [2.05, 2.17, 32.59], [4.47, 2.17, 30.1], [2.0, 2.16, 27.8], [2.06, 6.91, 37.8], [4.5, 6.91, 35.3], [2.05, 6.92, 32.59], [4.45, 7.02, 29.59], [1.98, 6.87, 27.16]], "largest_force_eV_per_A": 0.035}, "notes_on_the_results": {"warnings": ["The slab of IrF₃ carries a field, by which its levels are put 0.15 eV lower at the interface than in its middle. The values are less sure for that.", "Alone, the slab of IrF₃ has states deep in its gap, as a face that isn't fully reconstructed does. Its bare levels, the dipole and the work may therefore be far from a real surface's, and so may the line-up where the crystals hardly bond.", "The joined cell has rearranged, moving an atom of Pb in Pb by 1.3 Å, and another search could end elsewhere.", "Alone, the slab of IrF₃ has rearranged, moving an atom of F by 1.7 Å. Its bare levels are that slab's, and the work is measured against it."]}, "run_times": ["structure search with the learned potential PET-MAD and D3 (92 atoms): 222 s on 16 vCPUs (AMD EPYC).", "r²SCAN+rVV10 potentials and edges of a bulk crystal in our DFT code (8 atoms): 5 s on 16 vCPUs (AMD EPYC).", "HSE06 band edges of a bulk crystal in our DFT code (8 atoms): 9 s on 16 vCPUs (AMD EPYC).", "r²SCAN+rVV10 relaxation of a slab in our DFT code, 3 runs (20 to 92 atoms): 20 to 260 s each on 16 vCPUs (AMD EPYC, Intel Xeon).", "r²SCAN+rVV10 single point of a slab in our DFT code, 3 runs (20 to 92 atoms): 53 to 561 s each on 16 vCPUs (AMD EPYC, Intel Xeon)."]}